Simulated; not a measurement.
{"subject": "a clean grain boundary", "material": "RhAl (CsCl type)", "boundary": "Σ27 (552)[1-10] symmetric tilt boundary", "method": "Plane-wave PAW DFT in our DFT code, at 0 K, without vibrations or spin–orbit coupling. The cell is a periodic bicrystal of 124 atoms, with two equivalent boundaries about 13 Å apart. r²SCAN relaxed its atoms (to 0.01 eV/Å, from a shaken start in place of the program's test for saddles) and its third vector, with the other two held at r²SCAN's bulk lattice. The boundary's energy is the bicrystal's excess over the perfect crystal, on the same k-points in the plane. The work of separation is the energy to part one boundary into two faces in the same repeat, so it has no plastic work and no larger reconstruction. The faces are as the cut leaves them, and may keep part of the boundary. r²SCAN relaxed the faces on a coarser mesh, and their energy is on the bicrystal's. The values in PBEsol and RPBE are single points on r²SCAN's structures, scaled evenly to each method's own bulk volume. The bicrystal's mesh has 56 k-points, a Gaussian smearing of 0.15 eV is extrapolated to none, and the smooth cutoff's middle is 450 eV in r²SCAN, 450 eV in PBEsol and 450 eV in RPBE. The search for lower electronic states was on for these energies.", "search": "Potentials only proposed the structures. 449 trials, many with annealing, varied the grains' slide and the boundary's number of atoms, in repeats of up to 2 coincidence cells, at the crystal's own composition. Most ran on the learned potential NEP89, and the learned potential PET-MAD ranked the best. The first two searches, which were independent, ended on the same energy. r²SCAN relaxed 4 candidates, and this is the lowest that ended soundly, or the simplest within 0.003 J/m² plus 0.7% of it. The cut is the weakest that the potential found among 113 flat and wavy ones, with the two weakest compared in r²SCAN.", "lab_check": "Our energies of conducting compounds' boundaries have no lab check, as we found no usable measurement.", "our_tests": "These are of samples from all our crystals. Of 62 boundaries searched again, about three times as long and from other seeds, 4 fell by 3 to 5% in energy and no other by over 1%. In 30, grains 1.7 times as thick changed the energy by 1.3% on average (at most 6.5%), and the excess volume by 0.03 Å (10% of its mean). Relaxing 13 again, with no symmetry and the program's own tolerances and test for saddles, left 12 within 0.5%, while one grain of the other transformed. On six, VASP's r²SCAN was within 3% of our DFT code's in the work of separation, and in the energy within 4%, or 0.003 J/m² for a twin of 0.02.", "doubts": ["Its work of separation is an upper bound, as a larger repeat or a further search may find a weaker cut."], "geometry": {"relation": "The upper grain is the lower one turned by 180° about the boundary's normal.", "disorientation_deg": 31.6, "lower_grain's_directions": {"x": "[1-10]", "y": "[11-5]"}, "r²SCAN_lattice_constants_A": [2.979, 2.979, 2.979], "in_series": ["symmetric tilt about [1-10], at 148.4° (the tilt angle, which is 0° on (001))"]}, "boundary_energy_J_m2": {"r²SCAN": 1.697, "PBEsol": 1.656, "RPBE": 1.436}, "work_of_separation_J_m2": {"r²SCAN": 2.89, "PBEsol": 3.08, "RPBE": 2.33}, "agreement": "The methods agree on the sign of the boundary's energy, and span 15% of r²SCAN's value. The methods agree on the sign of the work of separation, and span 26% of r²SCAN's value.", "r²SCAN_form": {"about": "A bond joins unlike atoms within 3.22 Å, so any between like atoms go uncounted. An atom is disturbed if its nearest shells, of twelve or more atoms, lie, as a root mean square, over a tenth of the shortest bond from their places in either grain. A hole's radius is the distance from its middle to the nearest nucleus. Counts are for one boundary.", "excess_volume_A3_per_A2": 0.44, "repeat_in_coincidence_cells": 1, "repeat's_area_A2": 65.2, "the_boundary's_plane_is": "no mirror or glide plane", "disturbed_atoms_per_nm2": 35.3, "net_bonds_missing_per_nm2": 13.8, "bonds_cut_in_separation_per_nm2": 24.5, "shortest_distances_A": {"bicrystal": {"Al–Al": 2.65, "Al–Rh": 2.34, "Rh–Rh": 2.72}, "bulk": {"Al–Al": 2.98, "Al–Rh": 2.58, "Rh–Rh": 2.98}}, "roomiest_hole's_radius_A": {"bicrystal": 2.14, "bulk": 1.67}}, "r²SCAN_sites": {"about": "The 12 most disturbed of the boundary's unlike sites, and then the bulk's.", "columns": ["element", "height_over_the_boundary_A", "in_each_repeat", "bonds", "shortest_bond_A", "mean_bond_A", "voronoi_volume_A3", "bader_charge_e"], "rows": [["Al", 0.32, 1, 6, 2.35, 2.45, 12.5, 2.1], ["Al", 0.27, 1, 7, 2.63, 2.77, 17.3, 1.68], ["Rh", 0.32, 1, 6, 2.34, 2.45, 12.7, -2.49], ["Al", -0.95, 1, 7, 2.47, 2.75, 15.8, 1.78], ["Rh", 1.68, 1, 7, 2.41, 2.57, 13.8, -2.23], ["Al", 0.26, 1, 8, 2.62, 2.81, 16.3, 1.68], ["Rh", -1.04, 1, 7, 2.42, 2.56, 13.6, -2.31], ["Rh", 1.12, 1, 8, 2.53, 2.74, 16.4, -1.87], ["Rh", 0.32, 1, 8, 2.63, 2.77, 16.0, -1.4], ["Al", 0.33, 1, 8, 2.55, 2.59, 13.8, 1.99], ["Rh", 0.33, 1, 8, 2.54, 2.59, 13.7, -2.54], ["Al", 1.69, 1, 7, 2.42, 2.54, 13.3, 2.01], ["Rh", "bulk", null, 8, 2.58, 2.58, 13.2, -2.15], ["Al", "bulk", null, 8, 2.58, 2.58, 13.2, 2.15]]}, "r²SCAN_other_forms": [{"repeat_in_coincidence_cells": 1, "boundary_energy_J_m2": 1.71, "excess_volume_A3_per_A2": 0.48}, {"repeat_in_coincidence_cells": 2, "boundary_energy_J_m2": 1.787, "excess_volume_A3_per_A2": 0.49}], "r²SCAN_structure": {"about": "The relaxed bicrystal, in Cartesian Å. One boundary lies at z = 13.01, and the other at about 0.", "cell": [[4.212, 0.0, 0.0], [0.0, 15.477, 0.0], [0.0, 0.0, 26.018]], "atoms": ["Al 0.00 13.67 0.26", "Al 2.11 4.34 0.27", "Rh 0.00 8.95 0.32", "Al 0.00 1.22 0.32", "Rh 0.00 5.91 0.32", "Rh 2.11 15.24 0.33", "Al 2.11 7.51 0.33", "Rh 2.11 12.26 1.12", "Rh 0.00 3.24 1.68", "Al 0.00 10.94 1.69", "Al 2.11 1.81 2.00", "Rh 2.11 9.44 2.08", "Al 0.00 7.92 2.44", "Rh 0.00 0.24 2.46", "Al 2.11 14.25 2.67", "Rh 2.11 6.51 2.70", "Al 0.00 5.17 3.13", "Rh 0.00 12.90 3.20", "Al 2.11 11.46 3.56", "Rh 2.11 3.73 3.65", "Al 0.00 2.30 4.00", "Rh 0.00 10.01 4.06", "Al 2.11 8.56 4.38", "Rh 2.11 0.82 4.40", "Rh 0.00 7.13 4.83", "Al 0.00 14.88 4.83", "Al 2.11 5.71 5.20", "Rh 2.11 13.46 5.21", "Al 0.00 12.02 5.61", "Rh 0.00 4.30 5.64", "Al 2.11 2.86 6.01", "Rh 2.11 10.59 6.03", "Rh 0.00 1.42 6.40", "Al 0.00 9.16 6.43", "Al 2.11 15.47 6.82", "Rh 2.11 7.73 6.85", "Rh 0.00 14.03 7.24", "Al 0.00 6.28 7.27", "Rh 2.11 4.87 7.65", "Al 2.11 12.60 7.65", "Rh 0.00 11.16 8.03", "Al 0.00 3.43 8.05", "Rh 2.11 2.00 8.42", "Al 2.11 9.75 8.48", "Al 0.00 0.59 8.81", "Rh 0.00 8.32 8.86", "Rh 2.11 14.64 9.25", "Al 2.11 6.88 9.32", "Al 0.00 13.18 9.65", "Rh 0.00 5.42 9.66", "Rh 2.11 11.75 10.02", "Al 2.11 3.98 10.12", "Rh 0.00 2.56 10.42", "Al 0.00 10.30 10.55", "Rh 2.11 8.97 10.98", "Al 2.11 1.28 11.01", "Rh 0.00 15.28 11.20", "Al 0.00 7.53 11.21", "Rh 2.11 5.98 11.62", "Al 2.11 13.70 11.65", "Rh 0.00 12.26 11.97", "Al 0.00 4.41 12.05", "Al 0.00 1.80 13.27", "Al 2.11 11.13 13.28", "Rh 0.00 6.53 13.33", "Al 0.00 14.26 13.33", "Rh 0.00 9.56 13.33", "Al 2.11 7.97 13.34", "Rh 2.11 0.24 13.34", "Rh 2.11 3.21 14.12", "Rh 0.00 12.24 14.69", "Al 0.00 4.54 14.70", "Al 2.11 13.67 15.01", "Rh 2.11 6.04 15.09", "Al 0.00 7.56 15.45", "Rh 0.00 15.24 15.47", "Al 2.11 1.22 15.68", "Rh 2.11 8.97 15.71", "Al 0.00 10.31 16.14", "Rh 0.00 2.57 16.20", "Al 2.11 4.01 16.57", "Rh 2.11 11.75 16.66", "Al 0.00 13.18 17.01", "Rh 0.00 5.47 17.07", "Al 2.11 6.91 17.39", "Rh 2.11 14.65 17.41", "Rh 0.00 8.34 17.84", "Al 0.00 0.60 17.84", "Al 2.11 9.76 18.21", "Rh 2.11 2.02 18.22", "Al 0.00 3.45 18.61", "Rh 0.00 11.17 18.65", "Al 2.11 12.61 19.02", "Rh 2.11 4.89 19.04", "Rh 0.00 14.05 19.41", "Al 0.00 6.31 19.44", "Al 2.11 0.01 19.83", "Rh 2.11 7.75 19.86", "Rh 0.00 1.45 20.25", "Al 0.00 9.19 20.28", "Rh 2.11 10.61 20.66", "Al 2.11 2.88 20.66", "Rh 0.00 4.32 21.04", "Al 0.00 12.04 21.06", "Rh 2.11 13.48 21.43", "Al 2.11 5.73 21.49", "Al 0.00 14.89 21.82", "Rh 0.00 7.16 21.87", "Rh 2.11 0.83 22.26", "Al 2.11 8.60 22.33", "Al 0.00 2.29 22.66", "Rh 0.00 10.06 22.67", "Rh 2.11 3.73 23.03", "Al 2.11 11.50 23.13", "Rh 0.00 12.92 23.43", "Al 0.00 5.18 23.56", "Rh 2.11 6.51 23.99", "Al 2.11 14.20 24.02", "Rh 0.00 0.20 24.21", "Al 0.00 7.95 24.22", "Rh 2.11 9.50 24.63", "Al 2.11 1.77 24.66", "Rh 0.00 3.22 24.98", "Al 0.00 11.07 25.06"]}, "run_times": ["search for the boundary's low forms, on the learned potential NEP89 (in LAMMPS) and the learned potential PET-MAD, 2 runs: 703 to 896 s each on 16 vCPUs (AMD EPYC).", "r²SCAN relaxation of the bulk, in our DFT code (2 atoms): 17 s on 16 vCPUs (AMD EPYC).", "r²SCAN relaxation of one form of the boundary, with single points of it and of the perfect crystal, in our DFT code, 3 runs (124 to 128 atoms): 381 to 471 s each on 16 vCPUs (AMD EPYC).", "r²SCAN relaxation of one form of the boundary, with single points of it and of the perfect crystal, in our DFT code (248 atoms): 674 s on 32 vCPUs (AMD EPYC).", "r²SCAN single points of the bicrystal and the perfect crystal, in our DFT code, 3 runs (124 to 248 atoms): 890 to 2,958 s each on 32 vCPUs (AMD EPYC).", "search for the weakest cut, on the learned potential PET-MAD (124 atoms): 160 s on 16 vCPUs (AMD EPYC).", "r²SCAN relaxation and single point of the cleaved cell, in our DFT code, 2 runs (124 atoms): 808 to 855 s each on 32 vCPUs (AMD EPYC, Intel Xeon).", "PBEsol relaxation of the bulk, in our DFT code (2 atoms): 13 s on 16 vCPUs (AMD EPYC).", "PBEsol single points of the bicrystal and the perfect crystal, in our DFT code (124 atoms): 541 s on 16 vCPUs (Intel Xeon).", "PBEsol single point of the cleaved cell, in our DFT code (124 atoms): 309 s on 32 vCPUs (AMD EPYC).", "RPBE relaxation of the bulk, in our DFT code (2 atoms): 14 s on 16 vCPUs (AMD EPYC).", "RPBE single points of the bicrystal and the perfect crystal, in our DFT code (124 atoms): 684 s on 16 vCPUs (AMD EPYC).", "RPBE single point of the cleaved cell, in our DFT code (124 atoms): 344 s on 32 vCPUs (AMD EPYC)."]}